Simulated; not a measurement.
{"series": "On the (111) face of a fluorite difluoride, a metal atom takes 2 NH₃", "what_changes": "the compound", "about": "These values are gathered from the members' own records, and the series may have further members that aren't given here. A pair of members is compared in the methods that have both. The methods disagree on it if two put it in opposite orders, each by more than any stated margin, and it's otherwise too close to tell if one is within that margin. Signs are counted likewise. A percentage is null where the mean size is within the margin. Agreement between methods doesn't show that they're right.", "quantities": [{"quantity": "the energy to take up the last ligand, in eV", "methods_and_checks": ["A model of a step in thermal atomic layer etching. Materials and reagents are varied systematically, so this pair needn't be a known or workable etch. Each value is the energy of its equation's right side less the left, so a large positive one is a very unfavourable step. What isn't in square brackets is a gas. Each gas is the one written molecule, though some would condense or form dimers, as those of Al and Ga do strongly. Plane-wave PAW DFT, with no zero-point terms. Learned potentials proposed the structures, r²SCAN+rVV10 converged them, and any other method is a single point on those. RPBE has no dispersion term, so can put a state that dispersion binds, as it does a large adsorbed molecule, far too high. This sort of step hasn't been checked against measurements on surfaces. With two or more ligands on the atom, one search alone can miss a far lower form. "], "members": [{"member": "BaF₂", "note": "[Ba with 1 NH₃] + NH₃ → [Ba with 2 NH₃].", "r²SCAN+rVV10": -0.42, "HSE06-D3(BJ)": -0.37, "rev-vdW-DF2": -0.32, "RPBE": 0.06, "ωB97M-V": -0.4}, {"member": "CaF₂", "note": "One of its states wasn't found as a sound minimum, though it may have one."}, {"member": "CdF₂", "note": "One of its states wasn't found as a sound minimum, though it may have one."}, {"member": "PbF₂", "note": "[Pb with 1 NH₃] + NH₃ → [Pb with 2 NH₃]. The whole face can rebuild to a lower form. Its own record lists a doubt.", "r²SCAN+rVV10": -0.35, "HSE06-D3(BJ)": -0.33, "rev-vdW-DF2": -0.26, "RPBE": 0.09, "ωB97M-V": -0.31}, {"member": "SrF₂", "note": "One of its states wasn't found as a sound minimum, though it may have one."}], "agreement": {"margin": 0.03, "all methods but RPBE": {"on_each_member's_sign": {"agree": 2, "disagree": 0}, "on_each_pair's_order": {"agree": 1, "disagree": 0}}, "all methods": {"on_each_member's_sign": {"agree": 0, "disagree": 2}, "on_each_pair's_order": {"agree": 0, "disagree": 0, "too_close_to_tell": 1}}, "HSE06-D3(BJ) against r²SCAN+rVV10": {"on_each_member's_sign": {"agree": 2, "disagree": 0}, "on_each_pair's_order": {"agree": 1, "disagree": 0}, "mean_difference": 0.035, "mean_absolute_difference_as_percent_of_the_mean_size": 9.1, "mean_absolute_difference_in_changes_between_members_as_percent_of_their_mean_size": 42.9}, "rev-vdW-DF2 against r²SCAN+rVV10": {"on_each_member's_sign": {"agree": 2, "disagree": 0}, "on_each_pair's_order": {"agree": 1, "disagree": 0}, "mean_difference": 0.095, "mean_absolute_difference_as_percent_of_the_mean_size": 24.7, "mean_absolute_difference_in_changes_between_members_as_percent_of_their_mean_size": 14.3}, "ωB97M-V against r²SCAN+rVV10": {"on_each_member's_sign": {"agree": 2, "disagree": 0}, "on_each_pair's_order": {"agree": 1, "disagree": 0}, "mean_difference": 0.03, "mean_absolute_difference_as_percent_of_the_mean_size": 7.8, "mean_absolute_difference_in_changes_between_members_as_percent_of_their_mean_size": 28.6}, "RPBE against r²SCAN+rVV10": {"on_each_member's_sign": {"agree": 0, "disagree": 2}, "on_each_pair's_order": {"agree": 0, "disagree": 0, "too_close_to_tell": 1}, "mean_difference": 0.46, "mean_absolute_difference_as_percent_of_the_mean_size": 119.5, "mean_absolute_difference_in_changes_between_members_as_percent_of_their_mean_size": 57.1}}}, {"quantity": "the energy for the atom to leave with its ligands, in eV", "methods_and_checks": ["A model of a step in thermal atomic layer etching. Materials and reagents are varied systematically, so this pair needn't be a known or workable etch. Each value is the energy of its equation's right side less the left, so a large positive one is a very unfavourable step. What isn't in square brackets is a gas. Each gas is the one written molecule, though some would condense or form dimers, as those of Al and Ga do strongly. Plane-wave PAW DFT, with no zero-point terms. Learned potentials proposed the structures, r²SCAN+rVV10 converged them, and any other method is a single point on those. RPBE has no dispersion term, so can put a state that dispersion binds, as it does a large adsorbed molecule, far too high. This sort of step hasn't been checked against measurements on surfaces. With two or more ligands on the atom, one search alone can miss a far lower form. "], "members": [{"member": "BaF₂", "note": "[Ba with 2 NH₃] → [vacancy] + BaF₂(NH₃)₂.", "r²SCAN+rVV10": 5.51, "HSE06-D3(BJ)": 5.4, "rev-vdW-DF2": 4.99, "RPBE": 3.51, "ωB97M-V": 5.68}, {"member": "CaF₂", "note": "One of its states wasn't found as a sound minimum, though it may have one."}, {"member": "CdF₂", "note": "One of its states wasn't found as a sound minimum, though it may have one."}, {"member": "PbF₂", "note": "[Pb with 2 NH₃] → [vacancy] + PbF₂(NH₃)₂. The whole face can rebuild to a lower form. Its own record lists a doubt.", "r²SCAN+rVV10": 2.1, "HSE06-D3(BJ)": 2.59, "rev-vdW-DF2": 2.66, "RPBE": 2.19, "ωB97M-V": 2.17}, {"member": "SrF₂", "note": "One of its states wasn't found as a sound minimum, though it may have one."}], "agreement": {"margin": 0.03, "all methods but RPBE": {"on_each_member's_sign": {"agree": 2, "disagree": 0}, "on_each_pair's_order": {"agree": 1, "disagree": 0}}, "all methods": {"on_each_member's_sign": {"agree": 2, "disagree": 0}, "on_each_pair's_order": {"agree": 1, "disagree": 0}}, "HSE06-D3(BJ) against r²SCAN+rVV10": {"on_each_member's_sign": {"agree": 2, "disagree": 0}, "on_each_pair's_order": {"agree": 1, "disagree": 0}, "mean_difference": 0.19, "mean_absolute_difference_as_percent_of_the_mean_size": 7.9, "mean_absolute_difference_in_changes_between_members_as_percent_of_their_mean_size": 17.6}, "rev-vdW-DF2 against r²SCAN+rVV10": {"on_each_member's_sign": {"agree": 2, "disagree": 0}, "on_each_pair's_order": {"agree": 1, "disagree": 0}, "mean_difference": 0.02, "mean_absolute_difference_as_percent_of_the_mean_size": 14.2, "mean_absolute_difference_in_changes_between_members_as_percent_of_their_mean_size": 31.7}, "ωB97M-V against r²SCAN+rVV10": {"on_each_member's_sign": {"agree": 2, "disagree": 0}, "on_each_pair's_order": {"agree": 1, "disagree": 0}, "mean_difference": 0.12, "mean_absolute_difference_as_percent_of_the_mean_size": 3.2, "mean_absolute_difference_in_changes_between_members_as_percent_of_their_mean_size": 2.9}, "RPBE against r²SCAN+rVV10": {"on_each_member's_sign": {"agree": 2, "disagree": 0}, "on_each_pair's_order": {"agree": 1, "disagree": 0}, "mean_difference": -0.955, "mean_absolute_difference_as_percent_of_the_mean_size": 27.5, "mean_absolute_difference_in_changes_between_members_as_percent_of_their_mean_size": 61.3}}}, {"quantity": "the energy of the whole removal from this site, in eV", "methods_and_checks": ["A model of a step in thermal atomic layer etching. Materials and reagents are varied systematically, so this pair needn't be a known or workable etch. Each value is the energy of its equation's right side less the left, so a large positive one is a very unfavourable step. What isn't in square brackets is a gas. Each gas is the one written molecule, though some would condense or form dimers, as those of Al and Ga do strongly. Plane-wave PAW DFT, with no zero-point terms. Learned potentials proposed the structures, r²SCAN+rVV10 converged them, and any other method is a single point on those. RPBE has no dispersion term, so can put a state that dispersion binds, as it does a large adsorbed molecule, far too high. This sort of step hasn't been checked against measurements on surfaces. With two or more ligands on the atom, one search alone can miss a far lower form. "], "members": [{"member": "BaF₂", "note": "[surface] + 2 NH₃ → [vacancy] + BaF₂(NH₃)₂.", "r²SCAN+rVV10": 4.63, "HSE06-D3(BJ)": 4.55, "rev-vdW-DF2": 4.24, "RPBE": 3.35, "ωB97M-V": 4.83}, {"member": "CaF₂", "note": "[surface] + 2 NH₃ → [vacancy] + CaF₂(NH₃)₂.", "r²SCAN+rVV10": 4.69, "HSE06-D3(BJ)": 4.62, "rev-vdW-DF2": 4.18, "RPBE": 3.3, "ωB97M-V": 4.81}, {"member": "CdF₂", "note": "[surface] + 2 NH₃ → [vacancy] + CdF₂(NH₃)₂.", "r²SCAN+rVV10": 3.16, "HSE06-D3(BJ)": 2.71, "rev-vdW-DF2": 2.41, "RPBE": 1.42, "ωB97M-V": 3.16}, {"member": "PbF₂", "note": "[surface] + 2 NH₃ → [vacancy] + PbF₂(NH₃)₂. The whole face can rebuild to a lower form. Its own record lists a doubt.", "r²SCAN+rVV10": 1.18, "HSE06-D3(BJ)": 1.68, "rev-vdW-DF2": 1.85, "RPBE": 1.92, "ωB97M-V": 1.33}, {"member": "SrF₂", "note": "[surface] + 2 NH₃ → [vacancy] + SrF₂(NH₃)₂.", "r²SCAN+rVV10": 5.11, "HSE06-D3(BJ)": 5.01, "rev-vdW-DF2": 4.65, "RPBE": 3.79, "ωB97M-V": 5.2}], "agreement": {"margin": 0.03, "all methods but RPBE": {"on_each_member's_sign": {"agree": 5, "disagree": 0}, "on_each_pair's_order": {"agree": 9, "disagree": 1}}, "all methods": {"on_each_member's_sign": {"agree": 5, "disagree": 0}, "on_each_pair's_order": {"agree": 8, "disagree": 2}}, "HSE06-D3(BJ) against r²SCAN+rVV10": {"on_each_member's_sign": {"agree": 5, "disagree": 0}, "on_each_pair's_order": {"agree": 10, "disagree": 0}, "mean_difference": -0.04, "mean_absolute_difference_as_percent_of_the_mean_size": 6.4, "mean_absolute_difference_in_changes_between_members_as_percent_of_their_mean_size": 20.6}, "rev-vdW-DF2 against r²SCAN+rVV10": {"on_each_member's_sign": {"agree": 5, "disagree": 0}, "on_each_pair's_order": {"agree": 9, "disagree": 1}, "mean_difference": -0.288, "mean_absolute_difference_as_percent_of_the_mean_size": 14.8, "mean_absolute_difference_in_changes_between_members_as_percent_of_their_mean_size": 31.5}, "ωB97M-V against r²SCAN+rVV10": {"on_each_member's_sign": {"agree": 5, "disagree": 0}, "on_each_pair's_order": {"agree": 9, "disagree": 0, "too_close_to_tell": 1}, "mean_difference": 0.112, "mean_absolute_difference_as_percent_of_the_mean_size": 3.0, "mean_absolute_difference_in_changes_between_members_as_percent_of_their_mean_size": 4.9}, "RPBE against r²SCAN+rVV10": {"on_each_member's_sign": {"agree": 5, "disagree": 0}, "on_each_pair's_order": {"agree": 8, "disagree": 2}, "mean_difference": -0.998, "mean_absolute_difference_as_percent_of_the_mean_size": 34.5, "mean_absolute_difference_in_changes_between_members_as_percent_of_their_mean_size": 54.0}}}, {"quantity": "the energy of the whole removal from the bulk crystal, in eV", "methods_and_checks": ["A model of a step in thermal atomic layer etching. Materials and reagents are varied systematically, so this pair needn't be a known or workable etch. Each value is the energy of its equation's right side less the left, so a large positive one is a very unfavourable step. What isn't in square brackets is a gas. Each gas is the one written molecule, though some would condense or form dimers, as those of Al and Ga do strongly. Plane-wave PAW DFT, with no zero-point terms. Learned potentials proposed the structures, r²SCAN+rVV10 converged them, and any other method is a single point on those. RPBE has no dispersion term, so can put a state that dispersion binds, as it does a large adsorbed molecule, far too high. This sort of step hasn't been checked against measurements on surfaces. With two or more ligands on the atom, one search alone can miss a far lower form. "], "members": [{"member": "BaF₂", "note": "[Ba's share of the crystal] + 2 NH₃ → BaF₂(NH₃)₂.", "r²SCAN+rVV10": 2.68, "HSE06-D3(BJ)": 2.7, "rev-vdW-DF2": 2.42, "RPBE": 1.83, "ωB97M-V": 2.78}, {"member": "CaF₂", "note": "[Ca's share of the crystal] + 2 NH₃ → CaF₂(NH₃)₂.", "r²SCAN+rVV10": 2.75, "HSE06-D3(BJ)": 2.74, "rev-vdW-DF2": 2.39, "RPBE": 1.75, "ωB97M-V": 2.75}, {"member": "CdF₂", "note": "[Cd's share of the crystal] + 2 NH₃ → CdF₂(NH₃)₂.", "r²SCAN+rVV10": 1.69, "HSE06-D3(BJ)": 1.45, "rev-vdW-DF2": 1.16, "RPBE": 0.51, "ωB97M-V": 1.64}, {"member": "PbF₂", "note": "[Pb's share of the crystal] + 2 NH₃ → PbF₂(NH₃)₂. Its own record lists a doubt.", "r²SCAN+rVV10": 0.91, "HSE06-D3(BJ)": 0.94, "rev-vdW-DF2": 0.83, "RPBE": 0.39, "ωB97M-V": 0.96}, {"member": "SrF₂", "note": "[Sr's share of the crystal] + 2 NH₃ → SrF₂(NH₃)₂.", "r²SCAN+rVV10": 2.95, "HSE06-D3(BJ)": 2.94, "rev-vdW-DF2": 2.63, "RPBE": 2.03, "ωB97M-V": 2.96}], "agreement": {"margin": 0.03, "all methods but RPBE": {"on_each_member's_sign": {"agree": 5, "disagree": 0}, "on_each_pair's_order": {"agree": 9, "disagree": 0, "too_close_to_tell": 1}}, "all methods": {"on_each_member's_sign": {"agree": 5, "disagree": 0}, "on_each_pair's_order": {"agree": 9, "disagree": 1}}, "HSE06-D3(BJ) against r²SCAN+rVV10": {"on_each_member's_sign": {"agree": 5, "disagree": 0}, "on_each_pair's_order": {"agree": 10, "disagree": 0}, "mean_difference": -0.042, "mean_absolute_difference_as_percent_of_the_mean_size": 2.8, "mean_absolute_difference_in_changes_between_members_as_percent_of_their_mean_size": 11.1}, "rev-vdW-DF2 against r²SCAN+rVV10": {"on_each_member's_sign": {"agree": 5, "disagree": 0}, "on_each_pair's_order": {"agree": 9, "disagree": 0, "too_close_to_tell": 1}, "mean_difference": -0.31, "mean_absolute_difference_as_percent_of_the_mean_size": 14.1, "mean_absolute_difference_in_changes_between_members_as_percent_of_their_mean_size": 19.5}, "ωB97M-V against r²SCAN+rVV10": {"on_each_member's_sign": {"agree": 5, "disagree": 0}, "on_each_pair's_order": {"agree": 9, "disagree": 0, "too_close_to_tell": 1}, "mean_difference": 0.022, "mean_absolute_difference_as_percent_of_the_mean_size": 1.9, "mean_absolute_difference_in_changes_between_members_as_percent_of_their_mean_size": 6.8}, "RPBE against r²SCAN+rVV10": {"on_each_member's_sign": {"agree": 5, "disagree": 0}, "on_each_pair's_order": {"agree": 9, "disagree": 1}, "mean_difference": -0.894, "mean_absolute_difference_as_percent_of_the_mean_size": 40.7, "mean_absolute_difference_in_changes_between_members_as_percent_of_their_mean_size": 28.6}}}]}